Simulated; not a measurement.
{"subject": "Segregation of Cl to the Σ13 (431)[-111] symmetric tilt boundary of Mo (bcc)", "series": ["Guests at the Σ13 (431)[-111] symmetric tilt boundary of Mo (bcc), in which the guest changes", "Cl at the grain boundaries of Mo (bcc), in which the boundary changes", "Cl at the Σ13 (431)[-111] symmetric tilt boundary of bcc metals, in which the host changes"], "method": "Plane-wave PAW r²SCAN, at a cutoff of 450 eV, with no spin–orbit coupling, zero-point energy or entropy. The periodic cell has 160 sites and one guest for every 1.01 nm² of the boundary, 10.3 Å from its images. Its size is fixed, and its second boundary, whose atoms are held, is 12.6 Å away. The learned potential PET-MAD proposed forms at the boundary from 60 starts. r²SCAN relaxed 6 of those forms, mostly the likeliest to be lowest. The perfect crystal, in a cell of 128 sites, was searched likewise. The starts had the guest both on sites and in holes, and an atom that it replaces goes to the perfect crystal. A guest beside a vacancy wasn't tried, and a large one may lie lower there. Relaxations ran to 0.015 eV/Å, looser than the program's default, on 4 k-points with a Gaussian smearing of 0.25 eV. Each energy is a single point on 24 k-points, at a smearing of 0.15 eV, with a search for lower electronic states, extrapolated to no smearing. In those the program solves a few k-points and interpolates to the rest, which isn't its default, and the search's trials take a coarser mesh. The other cells' meshes are about as dense. The other methods are such single points on r²SCAN's lowest structures, scaled to their own volume of Mo: PBEsol (390 eV, lengths × 0.9932) and RPBE (390 eV, lengths × 1.008). Neighbours are an element's atoms up to 1.25 times as far as its nearest. A segregation energy is a form's energy less that of the guest's lowest form in the perfect crystal, so a negative one means that the boundary binds it. Whether the guest would dissolve or precipitate isn't tested.", "known_errors": "In our tests on 14 cases in metals, twice the area moved the lowest segregation energy by 0.04 eV on average (6% of the mean size, and at most 0.20 eV), and the change in the work of separation by 0.05 eV on average (5% of the mean size, and at most 0.39 eV). Harder searches on other potentials found a form over 0.05 eV lower, in the bulk or at the boundary, in none of 40 random cases, and on the faces in 1 of 40.", "lab_check": "This sort missed its lab check, of segregation energies in metals. Differences between guests' enthalpies in one metal were off by 0.43 eV, or 139% of their measured size. The median of three of our higher-energy boundaries stood for a polycrystal. Ours is the lowest site's energy at 0 K, while a measurement is made hot, and averages over many sites.", "clean_boundary": {"method": "r²SCAN", "crystal": "bcc", "sigma": 13, "disorientation_deg": 27.8, "energy_J_m2": 1.931, "excess_volume_A": 0.25, "work_of_separation_J_m2": 4.53, "roomiest_hole_radius_A": 2.06, "roomiest_hole_radius_in_the_bulk_A": 1.76, "repeat_in_coincidence_cells": 1, "found_by": "A search of 2,399 trials on interatomic potentials, ranked by the learned PET-MAD, varied the grains' slide, the boundary's number of atoms and its repeat, at the crystal's composition. r²SCAN relaxed the lowest candidates, and this is the lowest of those that ended soundly, or the simplest that ties with it."}, "in_the_perfect_crystal": [{"form": "in place of Mo", "r²SCAN": {"site_without_the_guest": {"neighbours": "14 Mo at a mean 2.91 Å", "Voronoi_volume_A3": 15.6}, "guest_off_that_site_A": 0.47, "guest_to_neighbours_A": {"Mo": [2.49, 2.49, 2.49, 2.49, 2.77, 3.04, 3.05, 3.05, 3.05]}, "guest_Voronoi_volume_A3": 15.7, "largest_move_of_the_host_A": 0.09, "guest_Bader_charge_e": -0.8}}], "at_the_boundary": [{"form": "interstitial, 0.5 Å from the plane", "such_places_per_nm2": 7.9, "r²SCAN": {"nearest_site_of_the_clean_cell_A": 1.93, "guest_to_neighbours_A": {"Mo": [2.3, 2.33, 2.33, 2.38, 2.47, 2.52, 2.76]}, "guest_Voronoi_volume_A3": 13.5, "largest_move_of_the_host_A": 0.4, "guest_Bader_charge_e": -0.98, "segregation_energy_eV": -1.75}}, {"form": "in place of Mo, 1.7 Å from the plane", "such_places_per_nm2": 7.9, "r²SCAN": {"site_without_the_guest": {"neighbours": "9 Mo at a mean 2.78 Å", "Voronoi_volume_A3": 16.4}, "guest_off_that_site_A": 0.37, "guest_to_neighbours_A": {"Mo": [2.41, 2.43, 2.47, 2.52, 2.6, 2.97]}, "guest_Voronoi_volume_A3": 16.2, "largest_move_of_the_host_A": 0.31, "guest_Bader_charge_e": -0.85, "segregation_energy_eV": -1.57}}, {"form": "in place of Mo, 1.4 Å from the plane", "such_places_per_nm2": 7.9, "r²SCAN": {"site_without_the_guest": {"neighbours": "11 Mo at a mean 2.84 Å", "Voronoi_volume_A3": 16.2}, "guest_off_that_site_A": 1.04, "guest_to_neighbours_A": {"Mo": [2.43, 2.48, 2.52, 2.57, 2.62, 2.81]}, "guest_Voronoi_volume_A3": 17.0, "largest_move_of_the_host_A": 0.19, "guest_Bader_charge_e": -0.8, "segregation_energy_eV": -1.49}}, {"form": "in place of Mo, on the plane (the roomiest site)", "such_places_per_nm2": 7.9, "r²SCAN": {"site_without_the_guest": {"neighbours": "12 Mo at a mean 2.95 Å", "Voronoi_volume_A3": 17.7}, "guest_off_that_site_A": 0.94, "guest_to_neighbours_A": {"Mo": [2.46, 2.48, 2.51, 2.55, 2.93, 2.98]}, "guest_Voronoi_volume_A3": 18.2, "largest_move_of_the_host_A": 0.19, "guest_Bader_charge_e": -0.74, "segregation_energy_eV": -1.39}}, {"form": "interstitial, 0.7 Å from the plane", "such_places_per_nm2": 7.9, "r²SCAN": {"nearest_site_of_the_clean_cell_A": 1.74, "guest_to_neighbours_A": {"Mo": [2.24, 2.26, 2.35, 2.35, 2.37]}, "guest_Voronoi_volume_A3": 14.0, "largest_move_of_the_host_A": 0.51, "guest_Bader_charge_e": -0.94, "segregation_energy_eV": -1.22}}, {"form": "interstitial, 1.8 Å from the plane", "such_places_per_nm2": 7.9, "r²SCAN": {"nearest_site_of_the_clean_cell_A": 1.26, "guest_to_neighbours_A": {"Mo": [2.36, 2.37, 2.39, 2.4, 2.64]}, "guest_Voronoi_volume_A3": 15.1, "largest_move_of_the_host_A": 1.29, "guest_Bader_charge_e": -0.87, "segregation_energy_eV": -1.04}}], "lowest_form": {"segregation_energy_eV": {"r²SCAN": -1.75, "PBEsol": -1.5, "RPBE": -1.4}, "agreement": "The methods agree on the sign. In r²SCAN, PBEsol and RPBE the boundary binds the guest. They span 0.35 eV, or 20% of the largest."}, "cohesion": {"method": "The cell is parted at the weakest cut that was found for the clean boundary (others may be as weak) by 13 Å of vacuum, with a dipole correction, and relaxed. The change in the work of separation is the guest's energy on the faces less that in its lowest form at the boundary (Rice and Wang's measure), so a positive one strengthens it and a negative one embrittles it. This is ideal brittle parting, with no plasticity, and it matters only as far as the guest gathers there. r²SCAN relaxed 4 of the potential's forms on the faces.", "lab_check": "This sort passed its lab check, of the sign of a guest's effect on cohesion in metals. Most of those measurements are loose, and the size of the change is unchecked.", "with_the_guest_in_its_lowest_form_on_or_just_under_either_face": {"form": "added, 2.0 Å beyond the outermost plane of a face", "r²SCAN": {"guest_to_neighbours_A": {"Mo": [2.45, 2.47]}, "largest_move_of_the_host_A": 0.14, "guest_Bader_charge_e": -0.63, "change_in_work_function_eV": 0.19, "segregation_energy_eV": -6.68}, "change_in_work_of_separation_eV_per_guest": {"r²SCAN": -4.94, "PBEsol": -4.49, "RPBE": -4.96}, "at_this_coverage": {"r²SCAN": {"J_m2": -0.78, "percent_of_the_clean_work": -17.3}}, "agreement": "The methods agree on the sign. In r²SCAN, PBEsol and RPBE it lowers the work of separation of the boundary. They span 0.47 eV, or 9% of the largest."}, "with_the_guest_left_where_that_cut_finds_it": {"form": "added, 1.6 Å beyond the outermost plane of a face", "r²SCAN": {"guest_to_neighbours_A": {"Mo": [2.51, 2.62, 2.64]}, "largest_move_of_the_host_A": 0.11, "guest_Bader_charge_e": -0.66, "change_in_work_function_eV": 0.03, "segregation_energy_eV": -6.21}, "change_in_work_of_separation_eV_per_guest": {"r²SCAN": -4.46, "PBEsol": -4.12, "RPBE": -4.46}, "at_this_coverage": {"r²SCAN": {"J_m2": -0.71, "percent_of_the_clean_work": -15.6}}, "agreement": "The methods agree on the sign. In r²SCAN, PBEsol and RPBE it lowers the work of this parting, which isn't the easiest. They span 0.34 eV, or 8% of the largest."}}, "structure": {"about": "The lowest form at the boundary, relaxed in r²SCAN, in Å, from the guest outwards. The boundary is normal to z.", "cell": [[10.915, 0.0, 0.0], [-4.548, 9.276, 0.0], [0.0, 0.0, 25.211]], "atoms": "Cl 0.00 0.00 0.00; Mo 1.34 -0.49 -1.80; Mo 0.89 -0.76 2.02; Mo -0.25 1.89 1.34; Mo -1.66 -0.50 -1.63; Mo 0.01 -2.47 0.07; Mo 0.46 2.17 -1.19; Mo -1.94 -0.69 1.84; Mo 2.53 1.75 1.25; Mo -2.30 2.16 -1.14; Mo 2.76 -2.40 0.08; Mo -2.99 1.72 1.21; Mo -2.74 -2.44 0.09; Mo -0.59 1.31 -3.54; Mo -0.70 -3.06 -2.28; Mo -1.05 1.06 3.69; Mo 3.18 2.13 -1.15; Mo 3.56 -0.71 1.82; Mo -1.00 -3.27 2.42; Mo 1.71 1.08 3.69; Mo 3.94 -0.41 -1.51; Mo 0.29 -1.18 -4.08; Mo 2.05 -3.05 -2.27; Mo 2.17 1.32 -3.55; Mo 1.73 -3.27 2.42; Mo -1.04 4.34 0.35; Mo -0.11 -1.46 4.28; Mo -4.27 -0.40 -1.51; Mo 1.68 4.31 0.33; Mo 0.77 3.60 2.98; Mo -2.46 -1.18 -4.06; Mo 1.23 3.85 -2.87; Mo -1.48 3.83 -2.86; Mo -3.32 1.31 -3.52; Mo -4.65 -0.71 1.80; Mo -1.99 3.59 2.96; Mo -3.44 -3.05 -2.26; Mo 2.64 -1.46 4.29; Mo 3.06 -1.19 -4.10; Mo -2.84 -1.45 4.24; Mo -3.76 1.06 3.65; Mo -3.72 -3.26 2.41; Mo -5.01 2.15 -1.16; Mo -3.77 4.34 0.33; Mo 3.49 3.56 2.92; Mo 4.43 1.05 3.66; Mo 5.47 -2.42 0.07; Mo 4.46 -3.25 2.42; Mo -5.68 1.70 1.20; Mo 4.76 -3.02 -2.26; Mo 1.22 -3.67 -4.72; Mo 1.24 0.61 -5.95; Mo -0.14 2.84 5.47; Mo -1.50 0.61 -5.95; Mo -1.51 -3.68 -4.72; Mo 0.80 0.32 6.13; Mo 0.31 3.12 -5.34; Mo 0.80 -3.95 4.86; Mo -4.22 3.83 -2.87; Mo -1.93 0.31 6.13; Mo -1.92 -3.95 4.86; Mo -4.70 3.56 2.94; Mo -2.42 3.12 -5.34; Mo 2.60 2.84 5.46; Mo -2.87 2.84 5.46; Mo -0.61 -1.88 -6.55; Mo 3.04 3.12 -5.34; Mo 5.35 -1.45 4.25; Mo 3.53 0.32 6.13; Mo -6.03 1.30 -3.51; Mo 5.75 -1.16 -4.03; Mo 2.12 -1.88 -6.54; Mo -1.06 -2.18 6.72; Mo 3.95 -3.67 -4.72; Mo 3.97 0.62 -5.95; Mo 3.53 -3.95 4.86; Mo 1.68 -2.18 6.72; Mo -4.22 0.62 -5.94; Mo -3.34 -1.87 -6.54; Mo -4.66 0.31 6.12; Mo -6.49 4.32 0.33; Mo -3.78 -2.17 6.71; Mo -5.15 3.12 -5.33; Mo -0.61 2.42 -7.79; Mo -1.03 2.09 7.93; Mo -5.59 2.83 5.45; Mo 4.41 -2.17 6.72; Mo 4.86 -1.88 -6.55; Mo 1.70 2.09 7.93; Mo 0.31 -0.08 -8.40; Mo 2.12 2.42 -7.79; Mo 0.33 -4.38 -7.20; Mo -6.96 3.83 -2.87; Mo -0.10 -0.42 8.63; Mo 0.78 4.60 7.31; Mo -2.42 -0.08 -8.39; Mo -2.40 -4.38 -7.19; Mo -3.34 2.42 -7.79; Mo -1.95 4.60 7.31; Mo 6.27 -3.95 4.86; Mo 3.04 -0.08 -8.39; Mo 3.06 -4.38 -7.19; Mo 6.67 -3.66 -4.72; Mo -3.76 2.09 7.92; Mo 2.63 -0.42 8.62; Mo -2.83 -0.42 8.62; Mo 4.43 2.09 7.92; Mo 1.23 -2.59 -9.01; Mo -1.50 -2.58 -9.00; Mo 0.75 -2.88 9.14; Mo -1.98 -2.88 9.13; Mo -4.68 4.60 7.31; Mo -5.14 -0.08 -8.39; Mo 5.36 -0.42 8.62; Mo -6.07 2.42 -7.79; Mo 3.96 -2.59 -9.00; Mo 3.48 -2.88 9.14; Mo 5.78 -4.38 -7.20; Mo 1.20 1.73 -10.21; Mo -1.53 1.73 -10.21; Mo -0.15 3.84 9.75; Mo 0.88 1.43 10.35; Mo 0.34 4.19 -9.70; Mo -1.85 1.43 10.35; Mo 2.58 3.84 9.75; Mo -2.39 4.19 -9.70; Mo -2.88 3.84 9.75; Mo -0.60 -0.81 -10.83; Mo 3.07 4.19 -9.70; Mo 3.61 1.43 10.35; Mo 2.13 -0.81 -10.83; Mo 3.93 1.73 -10.21; Mo -4.26 1.74 -10.21; Mo -1.03 -1.20 11.17; Mo 1.70 -1.20 11.17; Mo -3.33 -0.81 -10.83; Mo -7.40 4.59 7.31; Mo -4.58 1.43 10.35; Mo 6.21 -2.88 9.13; Mo 6.69 -2.59 -9.00; Mo -5.12 4.19 -9.70; Mo -3.76 -1.20 11.17; Mo 0.42 -3.21 -11.43; Mo -5.61 3.84 9.75; Mo 4.85 -0.81 -10.83; Mo -0.27 -3.75 11.45; Mo 4.42 -1.20 11.17; Mo -2.30 -3.21 -11.43; Mo 3.15 -3.21 -11.43; Mo 2.46 -3.75 11.45; Mo -3.00 -3.75 11.45; Mo 0.19 0.89 -12.53; Mo -0.58 3.44 -12.25; Mo -2.54 0.89 -12.53; Mo 2.92 0.89 -12.53; Mo 2.15 3.44 -12.25; Mo 5.19 -3.75 11.45; Mo -3.31 3.44 -12.25; Mo 5.88 -3.21 -11.43; Mo -5.27 0.89 -12.53; Mo -6.03 3.44 -12.25"}, "run_times": ["relaxations with the learned potential PET-MAD, which propose the guest's sites, 3 runs (128 to 160 atoms): 167 to 374 s each on 16 vCPUs (AMD EPYC).", "r²SCAN relaxation, 14 runs (128 to 161 atoms): 177 to 1,380 s each on 8 vCPUs (AMD EPYC).", "r²SCAN single point, with a search for lower electronic states, in the DFT code, 2 runs (128 to 160 atoms): 340 to 1,703 s each on 16 vCPUs (AMD EPYC).", "r²SCAN single point, with a search for lower electronic states, in the DFT code (128 atoms): 35 s on one H100.", "PBEsol stresses of the perfect crystal, for its lattice, in the DFT code (1 atoms): 5 s on 16 vCPUs (AMD EPYC).", "PBEsol single point, with a search for lower electronic states, in the DFT code, 7 runs (128 to 161 atoms): 23 to 42 s each on one H200.", "RPBE stresses of the perfect crystal, for its lattice, in the DFT code (1 atoms): 4 s on 16 vCPUs (AMD EPYC).", "RPBE single point, with a search for lower electronic states, in the DFT code (128 atoms): 24 s on one H100.", "RPBE single point, with a search for lower electronic states, in the DFT code, 6 runs (128 to 161 atoms): 22 to 44 s each on one H200.", "r²SCAN single point, with a search for lower electronic states, in the DFT code, 9 runs (160 to 161 atoms): 41 to 78 s each on one H200.", "r²SCAN relaxation (160 atoms): 354 s on 16 vCPUs (AMD EPYC).", "r²SCAN relaxation, 5 runs (160 to 161 atoms): 18 to 26 s each on one H200."]}